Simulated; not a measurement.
{"subject": "Diffusion of B as an interstitial along the (211) twin boundary of WSi2 (C11b)", "series": ["Interstitials diffusing along the (211) twin boundary of WSi2 (C11b), in which the moving element changes", "Diffusion of B as an interstitial along grain boundaries of WSi2 (C11b), in which the boundary changes"], "method": "Plane-wave PAW r²SCAN, at a cutoff of 330 eV, with no spin–orbit coupling, zero-point energy, tunnelling or entropy. The periodic cell has 162 sites and one defect, 8.4 Å from its images. Its size is fixed, as are the atoms at its second boundary, 12.9 Å away. The perfect crystal's cell has 81 sites, and meshes that are about as dense. The perfect crystal's lowest form was also relaxed in r²SCAN in a cell of 432 sites. That changes its lowest energy by -0.40 eV in r²SCAN, -0.30 eV in PBEsol and -0.27 eV in RPBE, and the segregation energies count from there. The perfect crystal's barriers are still the smaller cell's. A learned potential proposed the defect's forms and the hops between them, some of several atoms at once, within about 4.5 Å of the boundary. An optimiser of ours then relaxed on r²SCAN's forces the forms that might be lowest, and the forms and saddles of the lowest routes, aiming at 0.03 eV/Å, on 4 k-points and with a Gaussian smearing of 0.25 eV. Those runs had no spin. Hops in which atoms pass from site to site in a ring round the cell, or that take an antisite about half its width from the rest of the defect, were left out. Each relaxed hop was traced from end to end, in steps that move no atom by more than about 1 Å, so a short one may have no points but its ends and its top. No frequencies were calculated. Each energy is a single point on 27 k-points, with a search for lower electronic states, extrapolated from a smearing of 0.15 eV. There the program solves a few k-points and interpolates to the rest, and the search's trials take a coarser mesh. The other methods are such single points on r²SCAN's deciding structures, on 27 k-points, scaled to their own volume of WSi2: PBEsol (330 eV, lengths × 0.9988) and RPBE (330 eV, lengths × 1.011). Lengths, charges and moments are r²SCAN's. A route is a chain of hops that carries B on without end, at least partly along the named direction, and its migration barrier is its highest point over that defect's lowest form. Each migration barrier counts from the lowest state in its own cell, so where the boundary binds the mover it can have a higher one than the crystal and still carry more.", "known_errors": "In random cases without a gap, a second search, twice as hard and on another potential, changed the easiest direction's value by 0.03 eV on average (2% of the mean value), and by over 0.1 eV in 4 of 32, and the other direction's by 0.02 eV on average (1% of the mean value), and by over 0.1 eV in 3 of 32. In tests, mostly of metals' grain boundaries, a new search in a cell of about twice the area changed the easiest direction's value by 0.15 eV on average (8% of the mean value), and by over 0.1 eV in 7 of 12, and the other direction's by 0.13 eV on average (6% of the mean value), and by over 0.1 eV in 3 of 11. One ordered boundary or interface at 0 K isn't a real one, which is more disordered and has many routes. In MoSi2 and WSi2 a defect's energy can converge slowly with the cell's size. So a weak binding's sign may differ at a lower coverage. ", "lab_check": "Too few measurements could be compared to pass or fail our migration barriers in conducting compounds. The mean error of r²SCAN was 1.56 eV for 3 loosely measured activation energies of guests in films of TiN (205% of their size, with all of ours too high). Such measurements disagree widely, and a film may have open gaps between its grains.", "clean_boundary": {"method": "r²SCAN", "crystal": "C11b", "disorientation_deg": 42.16, "energy_J_m2": 1.596, "excess_volume_A": 0.22, "work_of_separation_J_m2": 3.33, "roomiest_hole_radius_A": 2.23, "roomiest_hole_radius_in_the_bulk_A": 1.74, "repeat_in_coincidence_cells": 1, "found_by": "A search of 1,173 trials on interatomic potentials, ranked by the learned PET-MAD, varied the grains' slide, the boundary's number of atoms and its repeat, at the crystal's composition. r²SCAN relaxed the lowest candidates, and this is the lowest of those that ended soundly, or the simplest that ties with it."}, "in_the_perfect_crystal": [{"defect": "B as an interstitial", "searched": {"PET-MAD": {"starts": 30, "forms": 3, "paths": 25}, "r²SCAN": {"forms": 2, "paths": 1}}, "forms": [{"form": "A", "B": {"neighbours_A": {"Si": [1.99, 1.99, 1.99, 1.99], "W": [2.49, 2.49, 2.49, 2.49]}, "next_atom_beyond_those_A": 3.63, "Voronoi_volume_A3": 8.9, "Bader_charge_e": -2.38}, "over_the_lowest_form_eV": {"r²SCAN": 0.0}}, {"form": "B", "B": {"neighbours_A": {"W": [1.93, 1.93], "Si": [2.1, 2.1, 2.11, 2.11]}, "next_atom_beyond_those_A": 3.1, "Voronoi_volume_A3": 8.6, "Bader_charge_e": -1.87}, "over_the_lowest_form_eV": {"r²SCAN": 1.1}}], "main_hops": [{"hop": 1, "between_forms": ["A", "B"], "atoms_that_move_A": [["B", 1.95]], "B_at_the_top": {"neighbours_A": {"Si": [1.94, 1.95], "W": [2.05, 2.05]}, "next_atom_beyond_those_A": 2.45, "Voronoi_volume_A3": 9.1, "Bader_charge_e": -1.69}, "top_over_its_two_ends_eV": {"r²SCAN": [1.72, 0.62]}, "top_over_the_lowest_form_eV": {"r²SCAN": 1.72}}], "lowest_route_in_any_direction": {"hops_in_a_repeat": 4, "repeat_A": 7.8, "highest_hop": 1, "migration_barrier_eV": {"r²SCAN": 1.72, "PBEsol": 1.54, "RPBE": 1.38}}}], "at_the_boundary": [{"defect": "B as an interstitial", "searched": {"PET-MAD": {"starts": 108, "forms": 16, "paths": 246}, "r²SCAN": {"forms": 6, "paths": 5, "further_tops_looked_at": 10}}, "forms": [{"form": "A", "B": {"height_A": 0.05, "neighbours_A": {"Si": [1.88, 1.91, 1.95]}, "next_atom_beyond_those_A": 2.27, "Voronoi_volume_A3": 10.8, "Bader_charge_e": -2.35}, "atoms_between_sites": ["B", "Si"], "host_atoms_well_off_their_sites": 1, "over_the_lowest_form_eV": {"r²SCAN": 0.0}}, {"form": "B", "B": {"height_A": 1.07, "neighbours_A": {"Si": [1.9, 2.2], "W": [2.11, 2.31]}, "next_atom_beyond_those_A": 2.54, "Voronoi_volume_A3": 10.9, "Bader_charge_e": -1.22}, "atoms_between_sites": ["B", "Si"], "host_atoms_well_off_their_sites": 1, "over_the_lowest_form_eV": {"r²SCAN": 0.3}}, {"form": "C", "B": {"height_A": 0.0, "neighbours_A": {"Si": [2.06, 2.06, 2.41, 2.44, 2.44], "W": [2.21, 2.21, 2.29]}, "next_atom_beyond_those_A": 2.84, "Voronoi_volume_A3": 9.6, "Bader_charge_e": -1.4}, "over_the_lowest_form_eV": {"r²SCAN": 0.54}}, {"form": "D", "B": {"height_A": 1.67, "neighbours_A": {"Si": [2.0, 2.02, 2.11, 2.2], "W": [2.41, 2.43]}, "next_atom_beyond_those_A": 2.52, "Voronoi_volume_A3": 9.9}, "over_the_lowest_form_eV": {"r²SCAN": 0.6}}, {"form": "E", "B": {"height_A": 0.04, "neighbours_A": {"Si": [1.92, 1.96, 2.17, 2.31], "W": [2.11, 2.13]}, "next_atom_beyond_those_A": 3.0, "Voronoi_volume_A3": 9.9, "Bader_charge_e": -1.94}, "over_the_lowest_form_eV": {"r²SCAN": 0.69}}], "main_hops": [{"hop": 1, "between_forms": ["B", "E"], "atoms_that_move_A": [["B", 2.03]], "B_at_the_top": {"height_A": 0.58, "neighbours_A": {"Si": [1.89, 1.89]}, "next_atom_beyond_those_A": 2.22, "Voronoi_volume_A3": 11.3, "Bader_charge_e": -1.87}, "top_over_its_two_ends_eV": {"r²SCAN": [0.41, 0.02]}, "top_over_the_lowest_form_eV": {"r²SCAN": 0.71}}, {"hop": 2, "between_forms": ["A", "C"], "atoms_that_move_A": [["B", 1.61], ["Si", 0.81]], "B_at_the_top": {"height_A": 0.0, "neighbours_A": {"Si": [1.92, 1.94, 2.36], "W": [2.09, 2.09]}, "next_atom_beyond_those_A": 2.81, "Voronoi_volume_A3": 10.2, "Bader_charge_e": -1.78}, "top_over_its_two_ends_eV": {"r²SCAN": [1.09, 0.54]}, "top_over_the_lowest_form_eV": {"r²SCAN": 1.09}}, {"hop": 3, "between_forms": ["E", "C"], "atoms_that_move_A": [["B", 2.11]], "B_at_the_top": {"height_A": 0.23, "neighbours_A": {"Si": [1.97, 2.03, 2.07, 2.16]}, "next_atom_beyond_those_A": 2.44, "Voronoi_volume_A3": 10.2, "Bader_charge_e": -1.75}, "top_over_its_two_ends_eV": {"r²SCAN": [0.5, 0.64]}, "top_over_the_lowest_form_eV": {"r²SCAN": 1.18}}, {"hop": 4, "between_forms": ["A", "D"], "atoms_that_move_A": [["B", 1.89]], "B_at_the_top": {"height_A": 0.7, "neighbours_A": {"Si": [1.86, 2.01], "W": [2.13]}, "next_atom_beyond_those_A": 2.63, "Voronoi_volume_A3": 11.6, "Bader_charge_e": -1.4}, "top_over_its_two_ends_eV": {"r²SCAN": [1.2, 0.6]}, "top_over_the_lowest_form_eV": {"r²SCAN": 1.2}}], "lowest_route_along_[1-20]": {"hops_in_a_repeat": 5, "repeat_A": {"[1-20]": 2.15, "[21-5]": 3.97}, "highest_hop": 4, "migration_barrier_eV": {"r²SCAN": 1.2, "PBEsol": 1.02, "RPBE": 1.03}}, "lowest_route_along_[21-5]": {"hops_in_a_repeat": 5, "repeat_A": {"[1-20]": 2.15, "[21-5]": 3.97}, "highest_hop": 4, "migration_barrier_eV": {"r²SCAN": 1.2, "PBEsol": 1.02, "RPBE": 1.03}}}], "result": {"in the perfect crystal": {"migration_barrier_eV": {"r²SCAN": 1.72, "PBEsol": 1.54, "RPBE": 1.38}}, "along [1-20]": {"migration_barrier_eV": {"r²SCAN": 1.2, "PBEsol": 1.02, "RPBE": 1.03}}, "along [21-5]": {"migration_barrier_eV": {"r²SCAN": 1.2, "PBEsol": 1.02, "RPBE": 1.03}}, "segregation_energy_eV_negative_if_bound": {"r²SCAN": -1.71, "PBEsol": -1.55, "RPBE": -1.64}, "easiest_top_over_the_lowest_state_in_the_perfect_crystal_eV": {"r²SCAN": -0.5, "PBEsol": -0.54, "RPBE": -0.62}, "easiest_direction_less_the_perfect_crystal_eV": {"r²SCAN": -0.52, "PBEsol": -0.52, "RPBE": -0.36}, "agreement": "The methods agree on the sign. In r²SCAN, PBEsol and RPBE the migration barrier is lower along the boundary. They span 0.16 eV, or 31% of the largest.", "with_the_segregation_energy_counted": {"about": "That difference plus the segregation energy is the change in the activation energy of the flux that this defect carries, while it's dilute and in equilibrium with the perfect crystal. A strongly bound one soon fills its sites, and then gains less. Another defect may carry more.", "easiest_direction_less_the_perfect_crystal_eV": {"r²SCAN": -2.23, "PBEsol": -2.07, "RPBE": -2.0}, "agreement": "The methods agree on the sign. In r²SCAN, PBEsol and RPBE that flux has a lower activation energy along the boundary. They span 0.23 eV, or 10% of the largest."}, "log10_rates": {"about": "The common logarithm of (kT/h) exp(−E/kT), per second, with that migration barrier as E. The prefactor is assumed, and entropies and correlation are left out, so it may be off by a few powers of ten. It's for a defect that is already there.", "at_100_C": {"easiest direction": {"r²SCAN": -3.3, "PBEsol": -0.9, "RPBE": -1.0, "spread": 2.4}, "perfect crystal": {"r²SCAN": -10.3, "PBEsol": -7.9, "RPBE": -5.7, "spread": 4.6}}, "at_400_C": {"easiest direction": {"r²SCAN": 4.2, "PBEsol": 5.5, "RPBE": 5.4, "spread": 1.3}, "perfect crystal": {"r²SCAN": 0.3, "PBEsol": 1.6, "RPBE": 2.8, "spread": 2.5}}}}, "structures": {"of": "B as an interstitial, at the boundary, relaxed in r²SCAN", "cell_A": [[9.3358, 3.9674, 0.0], [-2.8725, 7.9348, 0.0], [0.0, 0.0, 25.8618]], "boundary_at_z_A": 12.93, "symbols": "Si Si W Si W Si Si W Si Si Si W Si W Si Si W Si Si Si W Si W Si Si W Si Si W Si Si W Si Si W Si Si W Si Si W Si Si W Si Si W Si Si Si W Si W Si Si W Si Si W Si Si W Si Si W Si Si W Si Si W Si Si W Si Si W Si Si W Si Si W Si Si W Si Si W Si Si W Si Si Si W Si W Si Si W Si Si W Si Si W Si Si W Si Si W Si Si W Si Si W Si Si W Si Si W Si Si W Si Si W Si Si W Si Si W Si Si Si W Si W Si Si W Si Si W Si Si W Si Si W Si Si W Si Si W Si B", "lowest_form_A": [[1.05, 0.14, 0.0], [3.85, -2.56, 0.0], [5.83, -1.08, 0.0], [2.86, 1.69, 1.21], [2.89, -0.89, 1.57], [5.04, 0.48, 1.99], [5.04, 0.48, 23.87], [2.89, -0.89, 24.29], [2.86, 1.69, 24.65], [3.21, 4.11, 0.0], [6.0, 1.41, 0.0], [7.98, 2.88, 0.0], [5.01, 5.66, 1.21], [5.04, 3.08, 1.57], [7.2, 4.45, 1.99], [7.2, 4.45, 23.87], [5.04, 3.08, 24.29], [5.01, 5.66, 24.65], [5.36, 8.08, 0.0], [8.16, 5.38, 0.0], [10.14, 6.85, 0.0], [7.16, 9.62, 1.21], [7.2, 7.05, 1.57], [9.35, 8.41, 1.99], [9.35, 8.41, 23.87], [7.2, 7.05, 24.29], [7.16, 9.62, 24.65], [5.06, -2.06, 2.44], [2.14, 3.31, 2.95], [2.13, 0.74, 3.42], [4.31, 2.17, 3.85], [4.3, -0.4, 4.33], [4.3, -2.95, 4.83], [1.44, 2.44, 5.26], [1.43, -0.13, 5.75], [3.58, 1.27, 6.22], [3.58, -1.27, 6.68], [5.73, 0.13, 7.15], [5.73, -2.44, 7.65], [2.87, 2.95, 8.07], [2.85, 0.4, 8.56], [2.84, -2.18, 9.03], [5.04, -0.73, 9.48], [5.02, -3.32, 9.94], [2.1, 2.06, 10.45], [2.09, -0.47, 10.89], [4.21, 0.9, 11.33], [4.15, -1.74, 11.57], [6.64, -0.21, 13.6], [3.3, 2.6, 12.93], [1.34, 1.09, 12.93], [4.17, -1.78, 14.22], [4.27, 0.89, 14.5], [2.11, -0.46, 14.96], [2.12, 2.07, 15.39], [5.05, -3.31, 15.92], [5.03, -0.75, 16.4], [2.86, -2.18, 16.83], [2.88, 0.4, 17.29], [2.88, 2.95, 17.78], [5.75, -2.44, 18.22], [5.76, 0.14, 18.7], [3.6, -1.27, 19.18], [3.59, 1.27, 19.64], [1.44, -0.13, 20.1], [1.45, 2.44, 20.6], [4.31, -2.95, 21.03], [4.31, -0.4, 21.52], [4.32, 2.17, 22.01], [2.13, 0.74, 22.44], [2.14, 3.31, 22.91], [5.06, -2.06, 23.42], [7.21, 1.9, 2.44], [4.29, 7.28, 2.95], [4.28, 4.71, 3.42], [6.46, 6.14, 3.86], [6.46, 3.57, 4.34], [6.45, 1.02, 4.83], [3.59, 6.41, 5.26], [3.58, 3.84, 5.76], [5.73, 5.23, 6.22], [5.74, 2.7, 6.69], [7.89, 4.09, 7.15], [7.88, 1.52, 7.64], [5.02, 6.91, 8.08], [5.01, 4.36, 8.57], [5.0, 1.8, 9.05], [7.19, 3.2, 9.49], [7.19, 0.65, 9.94], [4.25, 6.03, 10.5], [4.29, 3.48, 10.92], [6.46, 4.8, 11.33], [6.43, 2.2, 11.74], [8.29, 3.79, 12.86], [5.64, 6.46, 12.88], [3.51, 5.1, 12.95], [6.48, 2.32, 14.11], [6.47, 4.84, 14.52], [4.3, 3.49, 14.94], [4.3, 6.0, 15.41], [7.19, 0.64, 15.87], [7.22, 3.22, 16.37], [5.03, 1.8, 16.81], [5.04, 4.35, 17.29], [5.04, 6.92, 17.78], [7.91, 1.52, 18.25], [7.9, 4.1, 18.71], [5.75, 2.7, 19.18], [5.75, 5.23, 19.64], [3.6, 3.84, 20.1], [3.6, 6.41, 20.61], [6.46, 1.02, 21.04], [6.46, 3.57, 21.53], [6.47, 6.14, 22.01], [4.29, 4.71, 22.44], [4.3, 7.28, 22.91], [7.22, 1.9, 23.43], [9.37, 5.87, 2.44], [6.45, 11.25, 2.95], [6.44, 8.68, 3.42], [8.62, 10.11, 3.85], [8.61, 7.54, 4.33], [8.6, 4.98, 4.83], [5.74, 10.37, 5.26], [5.74, 7.8, 5.76], [7.89, 9.2, 6.22], [7.89, 6.66, 6.68], [10.04, 8.06, 7.15], [10.03, 5.49, 7.64], [7.17, 10.88, 8.07], [7.17, 8.33, 8.57], [7.16, 5.75, 9.05], [9.34, 7.18, 9.48], [9.33, 4.62, 9.96], [6.4, 10.0, 10.47], [6.43, 7.44, 10.88], [8.56, 8.81, 11.34], [8.61, 6.24, 11.71], [10.41, 7.8, 12.89], [7.67, 10.51, 12.94], [5.74, 9.0, 12.94], [8.65, 6.23, 14.14], [8.59, 8.81, 14.52], [6.49, 7.42, 14.95], [6.44, 10.0, 15.39], [9.35, 4.62, 15.91], [9.36, 7.19, 16.37], [7.19, 5.75, 16.82], [7.18, 8.33, 17.28], [7.19, 10.89, 17.79], [10.05, 5.5, 18.22], [10.05, 8.07, 18.71], [7.91, 6.67, 19.18], [7.9, 9.2, 19.64], [5.75, 7.8, 20.1], [5.76, 10.38, 20.61], [8.62, 4.98, 21.03], [8.62, 7.54, 21.53], [8.63, 10.11, 22.01], [6.44, 8.68, 22.45], [6.45, 11.25, 22.91], [9.37, 5.87, 23.42], [4.94, -0.6, 12.88]], "top_of_the_easiest_route_A": [[1.05, 0.14, 0.0], [3.85, -2.56, 0.0], [5.83, -1.08, 0.0], [2.86, 1.69, 1.21], [2.89, -0.89, 1.57], [5.04, 0.48, 1.99], [5.04, 0.48, 23.87], [2.89, -0.89, 24.29], [2.86, 1.69, 24.65], [3.21, 4.11, 0.0], [6.0, 1.41, 0.0], [7.98, 2.88, 0.0], [5.01, 5.66, 1.21], [5.04, 3.08, 1.57], [7.2, 4.45, 1.99], [7.2, 4.45, 23.87], [5.04, 3.08, 24.29], [5.01, 5.66, 24.65], [5.36, 8.08, 0.0], [8.16, 5.38, 0.0], [10.14, 6.85, 0.0], [7.16, 9.62, 1.21], [7.2, 7.05, 1.57], [9.35, 8.41, 1.99], [9.35, 8.41, 23.87], [7.2, 7.05, 24.29], [7.16, 9.62, 24.65], [5.06, -2.06, 2.44], [2.13, 3.31, 2.95], [2.12, 0.74, 3.42], [4.3, 2.17, 3.85], [4.29, -0.4, 4.33], [4.28, -2.95, 4.83], [1.42, 2.44, 5.25], [1.41, -0.13, 5.75], [3.56, 1.27, 6.21], [3.56, -1.27, 6.67], [5.71, 0.13, 7.15], [5.71, -2.45, 7.64], [2.84, 2.95, 8.06], [2.82, 0.4, 8.55], [2.81, -2.17, 9.03], [4.99, -0.75, 9.44], [4.99, -3.32, 9.94], [2.04, 2.08, 10.44], [2.08, -0.48, 10.9], [4.18, 0.91, 11.28], [4.17, -1.73, 11.66], [6.62, -0.26, 13.75], [3.33, 2.6, 12.92], [1.37, 1.1, 12.92], [4.29, -1.72, 14.14], [4.31, 0.89, 14.48], [2.17, -0.47, 14.93], [2.16, 2.06, 15.38], [5.09, -3.31, 15.9], [5.06, -0.76, 16.39], [2.9, -2.17, 16.81], [2.91, 0.4, 17.28], [2.91, 2.95, 17.78], [5.77, -2.45, 18.21], [5.78, 0.13, 18.7], [3.62, -1.27, 19.18], [3.61, 1.27, 19.64], [1.46, -0.13, 20.1], [1.46, 2.44, 20.6], [4.32, -2.95, 21.03], [4.32, -0.4, 21.52], [4.33, 2.17, 22.01], [2.14, 0.74, 22.44], [2.15, 3.31, 22.91], [5.07, -2.06, 23.42], [7.21, 1.9, 2.44], [4.29, 7.28, 2.95], [4.27, 4.71, 3.41], [6.45, 6.14, 3.85], [6.44, 3.57, 4.34], [6.44, 1.02, 4.83], [3.58, 6.41, 5.25], [3.57, 3.84, 5.75], [5.71, 5.24, 6.22], [5.72, 2.7, 6.68], [7.86, 4.09, 7.16], [7.85, 1.52, 7.65], [4.99, 6.92, 8.08], [4.99, 4.37, 8.56], [4.98, 1.8, 9.04], [7.16, 3.2, 9.5], [7.13, 0.64, 9.99], [4.23, 6.03, 10.48], [4.26, 3.49, 10.89], [6.42, 4.83, 11.33], [6.38, 2.24, 11.76], [8.31, 3.8, 12.85], [5.65, 6.47, 12.92], [3.5, 5.13, 12.9], [6.51, 2.32, 14.1], [6.5, 4.84, 14.53], [4.34, 3.48, 14.93], [4.35, 5.98, 15.44], [7.23, 0.65, 15.9], [7.25, 3.22, 16.37], [5.05, 1.79, 16.8], [5.08, 4.35, 17.3], [5.07, 6.92, 17.79], [7.94, 1.53, 18.26], [7.93, 4.1, 18.71], [5.77, 2.7, 19.18], [5.77, 5.23, 19.65], [3.61, 3.84, 20.1], [3.62, 6.41, 20.61], [6.48, 1.01, 21.04], [6.48, 3.57, 21.53], [6.48, 6.14, 22.01], [4.3, 4.71, 22.44], [4.31, 7.28, 22.91], [7.22, 1.9, 23.43], [9.36, 5.87, 2.44], [6.44, 11.25, 2.95], [6.43, 8.68, 3.42], [8.61, 10.11, 3.85], [8.6, 7.54, 4.34], [8.59, 4.98, 4.83], [5.73, 10.37, 5.26], [5.72, 7.8, 5.76], [7.86, 9.2, 6.22], [7.87, 6.66, 6.68], [10.01, 8.06, 7.15], [10.01, 5.49, 7.64], [7.14, 10.88, 8.07], [7.14, 8.33, 8.58], [7.14, 5.75, 9.05], [9.31, 7.19, 9.48], [9.3, 4.62, 9.96], [6.38, 9.99, 10.48], [6.4, 7.45, 10.9], [8.56, 8.83, 11.34], [8.6, 6.25, 11.72], [10.43, 7.8, 12.9], [7.68, 10.5, 12.95], [5.75, 9.01, 12.97], [8.69, 6.23, 14.13], [8.64, 8.82, 14.52], [6.54, 7.43, 14.96], [6.48, 10.0, 15.4], [9.39, 4.62, 15.91], [9.4, 7.19, 16.36], [7.22, 5.75, 16.82], [7.21, 8.34, 17.29], [7.22, 10.89, 17.78], [10.08, 5.49, 18.21], [10.08, 8.07, 18.7], [7.93, 6.67, 19.18], [7.92, 9.2, 19.64], [5.77, 7.8, 20.11], [5.78, 10.38, 20.61], [8.63, 4.98, 21.03], [8.63, 7.54, 21.53], [8.64, 10.11, 22.01], [6.45, 8.68, 22.45], [6.46, 11.25, 22.91], [9.38, 5.87, 23.43], [5.57, -0.4, 12.23]]}, "notes_on_the_results": {"doubts": ["For B as an interstitial, at the boundary: its lowest form also has Si of the clean cell over 0.7 Å from any site, as when the guest pushes an atom aside or takes its place."]}, "run_times": ["search for forms and paths on the learned potential PET-MAD (163 atoms): 1,835 s on 16 vCPUs (AMD EPYC).", "r²SCAN relaxations of forms, paths and saddles in the DFT code, 15 runs (82 to 163 atoms): 177 to 1,672 s each on 8 vCPUs (AMD EPYC, Intel Xeon).", "search for forms and paths on the learned potential PET-MAD, 9 runs (82 to 163 atoms): 26 to 760 s each on 8 vCPUs (AMD EPYC, Intel Xeon).", "r²SCAN single point, with a search for lower electronic states, in the DFT code, 11 runs (163 to 433 atoms): 26 to 52 s each on one H100.", "PBEsol stresses of the perfect crystal, for its lattice, in the DFT code (3 atoms): 22 s on 16 vCPUs (AMD EPYC).", "PBEsol single point, with a search for lower electronic states, in the DFT code, 5 runs (163 to 433 atoms): 16 to 29 s each on one H100.", "RPBE stresses of the perfect crystal, for its lattice, in the DFT code (3 atoms): 25 s on 16 vCPUs (AMD EPYC).", "RPBE single point, with a search for lower electronic states, in the DFT code, 6 runs (162 to 433 atoms): 17 to 31 s each on one H100.", "r²SCAN single point, with a search for lower electronic states, in the DFT code (162 atoms): 24 s on one H200.", "PBEsol single point, with a search for lower electronic states, in the DFT code (162 atoms): 15 s on one H200.", "r²SCAN single point, with a search for lower electronic states, in the DFT code, 5 runs (81 to 82 atoms): 194 to 335 s each on 8 vCPUs (AMD EPYC, AMD EPYC 9755).", "PBEsol single point, with a search for lower electronic states, in the DFT code, 4 runs (81 to 82 atoms): 87 to 124 s each on 8 vCPUs (AMD EPYC, AMD EPYC 9755, Intel Xeon).", "RPBE single point, with a search for lower electronic states, in the DFT code, 4 runs (81 to 82 atoms): 109 to 230 s each on 8 vCPUs (AMD EPYC, Intel Xeon).", "r²SCAN relaxation (82 atoms): 47 s on 8 vCPUs (AMD EPYC).", "r²SCAN relaxation (433 atoms): 16 s on one H100."]}